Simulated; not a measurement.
{"reaction": "WH2Cp2 + HN(CH3)2 → WH(N(CH3)2)Cp2 + H2", "what": "Protolysis in the gas: the N(CH3)2 of HN(CH3)2 takes the place of H on W, and that leaves with its H.", "abbreviations": {"Cp": "cyclopentadienyl, C5H5"}, "about": "One reaction of two uncharged molecules in the gas. The first is a precursor for atomic layer or chemical vapour deposition, a fragment of one or the product of its earlier exchanges, and the other a co-reactant, etchant, by-product or radical that it may meet. Such reactions run where doses overlap, and are only analogues of those on a surface. The reaction was listed by rule, so the same pair may react faster in another way, and its molecules may never have been made. Each is taken as a monomer, though some, such as BH3 and many of Al's, dimerise. Formulas show which atoms are joined, and no multiple bonds.", "method": {"program": "PySCF 2.15.1, in Gaussian basis sets with density fitting. Elements beyond Kr have scalar-relativistic core potentials, and lighter ones no relativity.", "search": "The learned potential OrbMol-v2 searched each molecule's shapes, conformers and spins. It sought the path from random guesses with the bonds half made, and by drawing the free molecules together, and followed each saddle down on both sides. Isomers of one complex are taken to interconvert freely.", "structures": "The lowest few forms of each molecule and the lowest path's saddles were relaxed in ωB97X-D3(BJ), in def2-TZVP with def2-SVP on C and H. So were that path's intermediates, and the reactants' complex and the deepest one where the potential binds them by over 34 kJ/mol, in one whole spin. That functional also gave the harmonic vibrations (by finite differences), the dipoles, the Mayer bond orders and the Hirshfeld charges, whose free atoms are spherical, spin-restricted Hartree–Fock ones.", "energies": "Single points on those structures in def2-TZVPD, with no counterpoise correction. ωB97M-V is the main method, and each molecule has the spin that is lowest in it. Open shells are unrestricted, and so is a singlet saddle, pair's complex or molecule with a partly filled d shell, where ωB97X-D3(BJ) finds that lower. Those states were tested for stability only in that functional, from which the others start. The d⁰ molecules of Cr, Ru and Os were tested too, unless a doubt says otherwise, but are taken as open shells only where all four functionals prefer that by 8 kJ/mol or more, since exact exchange favours it. Other singlet molecules are restricted and untested. r²SCAN has no exact exchange, and usually puts barriers too low. Spin–orbit coupling is left out, but for the levels of free O, OH and halogen atoms, which are from separate first-order PBE0 runs in our DFT code.", "thermal_terms": "Ideal gases at 1 bar, of rigid rotors with unscaled harmonic vibrations, each in one conformer. The entropy of modes under about 100 cm⁻¹ is damped by Grimme's formula. All the methods share these terms.", "rates": "Transition-state theory from the free reactants over each saddle, with Eckart's tunnelling. That is in series with their meeting, as hard spheres 5 Å across, and with the products' parting, by detailed balance with such a meeting (or for a single product, with its falling apart at kT/h). They're forward rates, in the limit of high pressure, with any complex in a steady state. An error of 10 kJ/mol changes one eightfold at 300 °C. The shared entropies' error can be tenfold too, and isn't in the spread."}, "known_errors": ["Against measurements on small molecules, ωB97M-V missed three of our five marks. Its reaction enthalpies are off by 7 kJ/mol on average (8%) in 27 cases with no transition metal, which passed, and by 20 (24%) in 14 with one, which missed. Its 16 rates of abstraction are off threefold on average, which passed. Its 12 other rates are off twentyfold, and their changes between like cases by 106%, which missed. The worst are its only two of transition metals: Ti(NMe2)4 with NH3 is ten million times too slow, for no known reason, and Fe(CO)4 with H2, which changes spin, 20,000 times too fast. Its 20 activation energies are off by 7 kJ/mol (42%), which missed. In that order CCSD(T), which lacks that Ti case, is off by 6%, 16%, elevenfold, eightfold and 21%. Four more cases have no calculated rate. Nearly all the rates are of silanes and germanes, and none is of Mo, W, Ru, Rh or Ir, nor of an exchange between centres, a silylation, an addition to an oxo or a transfer of O.", "In 47 random cases with a rate, most of them small, a separate search from other random starts gave one over ten times higher in 1 (2%), by 300,000 times, and over ten times lower in 2.", "DFT refines only the potential's lowest saddle for a stage, unless that fails. "], "molecules": {"WH2Cp2": {"spin": "singlet", "reacting_bonds": ["W–H 1.70 Å, order 0.90"], "charges_e": ["W +0.17"], "dipole_D": 1.55, "symmetry_number": 2}, "HN(CH3)2": {"spin": "singlet", "reacting_bonds": ["H–N 1.01 Å, order 0.98"], "dipole_D": 1.07, "symmetry_number": 1}, "WH(N(CH3)2)Cp2": {"spin": "singlet", "reacting_bonds": ["W–N 2.06 Å, order 0.94"], "charges_e": ["W +0.32"], "dipole_D": 1.98, "symmetry_number": 1}, "H2": {"spin": "singlet", "reacting_bonds": ["H–H 0.76 Å, order 1.00"], "dipole_D": 0.0, "symmetry_number": 2}}, "reaction_enthalpy_at_298_K_kJ_mol": {"ωB97M-V": 39.6, "PW6B95-D3(BJ)": 35.9, "PBE0-D3(BJ)": 43.5, "r²SCAN-D4": 31.5, "range": "12.0 kJ/mol, 32% of their mean size", "signs": "agree"}, "of_which_zero_point_kJ_mol": -22.0, "reaction_entropy_at_298_K_J_mol_K": -50.1, "ωB97M-V_reaction_free_energy_at_1_bar_kJ_mol": {"100 °C": 58.4, "200 °C": 63.1, "300 °C": 67.4, "400 °C": 71.4}, "paths": [{"whole_spin": "singlet", "tries": 208, "path": "The lowest found. A lower one may exist.", "stages": [{"saddle_between": "the reactants' complex and the products' complex, by descents in DFT", "imaginary_mode_cm-1": "609i", "enthalpy_over_the_free_reactants_at_298_K_kJ_mol": {"ωB97M-V": 264.2, "PW6B95-D3(BJ)": 260.6, "PBE0-D3(BJ)": 260.0, "r²SCAN-D4": 250.7, "range": "13.5 kJ/mol, 5% of their mean size", "signs": "agree"}, "of_which_zero_point_kJ_mol": -5.0, "entropy_at_298_K_J_mol_K": -178.2, "parting": ["W–H 2.52 Å, order 0.59", "H–N 1.09 Å, order 0.72"], "forming": ["W–N 2.25 Å, order 0.43", "H–H 1.43 Å, order 0.35"], "charge_on_the_first_reactants_atoms_e": -0.08, "structure_Å": "W 0.00 0.00 0.00; C -0.61 2.17 -0.01; H -0.11 2.92 -0.63; C -1.68 1.32 -0.48; H -2.13 1.32 -1.47; C -2.12 0.61 0.68; H -2.96 -0.08 0.71; C -1.51 1.19 1.86; H -1.63 0.83 2.88; C -0.62 2.15 1.45; H 0.05 2.71 2.09; C -0.07 -2.33 0.71; H -0.07 -2.59 1.76; C 1.07 -2.16 -0.09; H 2.09 -2.30 0.27; C 0.67 -1.64 -1.36; H 1.31 -1.47 -2.22; C -0.77 -1.55 -1.38; H -1.40 -1.34 -2.24; C -1.21 -1.95 -0.07; H -2.24 -2.04 0.26; H 0.35 0.62 -1.52; H 1.04 -0.34 2.27; C 2.43 1.86 0.96; H 1.93 1.93 1.93; H 2.08 2.66 0.29; H 3.52 1.98 1.12; N 2.15 0.53 0.41; H 2.06 -0.09 1.30; C 3.16 0.20 -0.60; H 3.02 0.83 -1.49; H 4.18 0.37 -0.21; H 3.10 -0.85 -0.91"}]}], "rates": {"°C": [100, 200, 300, 400], "log10_rate_constant_cm3_per_molecule_and_s": {"ωB97M-V": [-52.6, -44.6, -39.4, -35.7], "PW6B95-D3(BJ)": [-52.1, -44.2, -39.1, -35.4], "PBE0-D3(BJ)": [-52.0, -44.2, -39.0, -35.3], "r²SCAN-D4": [-50.7, -43.1, -38.2, -34.6], "range": [1.9, 1.5, 1.2, 1.1]}, "ωB97M-V_log10_chance_per_collision": [-43.2, -35.2, -30.0, -26.3], "ωB97M-V_limited_at_300_°C_by": "a saddle", "ωB97M-V_tunnelling_factor_at_the_highest_saddle": [1.3, 1.2, 1.1, 1.1]}, "run_times": ["search over shapes, conformers and spins, with the learned potential OrbMol-v2, 3 runs (2 to 23 atoms): 12 to 240 s each on 4 vCPUs (AMD EPYC, Intel Xeon).", "ωB97X-D3(BJ) relaxations and vibrations, and single points in four functionals, in PySCF (23 atoms): 2,770 s on 8 vCPUs (Intel Xeon).", "ωB97X-D3(BJ) relaxations and vibrations, and single points in four functionals, in PySCF, 2 runs (2 to 10 atoms): 8 to 95 s each on 4 vCPUs (AMD EPYC).", "search over shapes, conformers and spins, with the learned potential OrbMol-v2 (31 atoms): 324 s on 16 vCPUs (AMD EPYC).", "ωB97X-D3(BJ) relaxations and vibrations, and single points in four functionals, in PySCF (31 atoms): 4,867 s on 16 vCPUs (AMD EPYC).", "search for a reaction's path, with the learned potential OrbMol-v2, 2 runs (33 atoms): 1,679 to 2,362 s each on 16 vCPUs (AMD EPYC, Intel Xeon).", "ωB97X-D3(BJ) saddle search and vibrations, and single points in four functionals, in PySCF (33 atoms): 9,370 s on 16 vCPUs (AMD EPYC)."]}